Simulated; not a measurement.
{"formula": "WSb2O6", "space_group": "Aea2", "property": "effective masses", "method": {"name": "r²SCAN without spin–orbit coupling or phonons, as the bare bands' conductivity masses, averaged over each edge's carriers at 300 K", "program": "The DFT code and BoltzTraP2 26.3.1", "known_error": "In our tests against HSE06 with spin–orbit coupling, r²SCAN's mean masses were 8% off for the electrons of 12 semiconductors and 13% off for the holes of nine, which were mostly too light."}, "notes": ["A carrier's mass is the harmonic mean over directions.", "The distance to the next band is the least at one k-point, among the states within 0.1 eV of the edge.", "Spin–orbit coupling on its heavy atoms can change the masses markedly.", "Values are capped at 50 mₑ. A heavier mass is only rough, and the interpolation's noise can make it far too light.", "Coordinates of k are in the reciprocal axes of the conventional cell.", "The remaining notes are on the crystal's structure and ground state.", "The gap in r²SCAN is typically 20 to 30% too narrow, by our tests."], "caution": "The crystal's structure or ground state is in some doubt; see the notes after the results.", "values": {"electron_mass_mₑ": 1.7, "electron_masses_by_direction_mₑ": {"along c": 0.77, "along a": 2.5, "along b": "over 50"}, "electron_density_of_states_mass_mₑ": 3.7, "effective_density_of_conduction_states_at_300_K_per_cm3": 1.8e+20, "conduction_bottom_at": "zone-boundary point k = (0, 1, 0)", "distance_to_the_next_conduction_band_eV": 0.54, "hole_mass_mₑ": 1.9, "hole_masses_by_direction_mₑ": {"along c": 0.9, "along a": 3.0, "along b": 6.8}, "hole_density_of_states_mass_mₑ": 2.1, "effective_density_of_valence_states_at_300_K_per_cm3": 7.4e+19, "valence_top_at": "Γ", "distance_to_the_next_valence_band_eV": 0.28}, "structure": {"cell": {"a": 5.105, "b": 18.232, "c": 5.513}, "sites": [["W", "4a", 0, 0, 0], ["Sb", "8b", 0.0586, 0.1672, 0.466], ["O", "8b", 0.1439, 0.0938, 0.0595], ["O", "8b", 0.1773, 0.2197, 0.7678], ["O", "8b", 0.2471, 0.4708, 0.2899]], "relaxed_in": "r²SCAN", "starting_structure": "a guess, made by putting other elements into another crystal's structure, and relaxing or resizing it with learned potentials"}, "ground_state": {"method": "r²SCAN", "program": "dft", "energy_above_hull_meV_per_atom": 23, "magnetic_order": "none"}, "notes_on_the_results": {"notes": ["The conduction band comes within 0.02 eV of its bottom at Γ too.", "Electrons, whose edge lies at the zone-boundary point k = (0, 1, 0): 0.77 mₑ along c, 2.46 along a and 100 along b, with a harmonic mean of 1.74. Their band comes within 0.02 eV of that edge at Γ, where the gap counts as direct. Their density-of-states mass, with all bands and valleys, is 3.74 mₑ. At the edge's own wavevector, the next band lies 0.65 eV higher. Among the states within 0.1 eV of the edge, that vertical distance falls to about 0.54 eV.", "The remaining notes are on the crystal's structure and ground state.", "The crystal lies 23 meV per atom above another structure of this formula, in space group P-1."]}, "run_times": {"this_property": ["r²SCAN single point with band energies, 5 runs (18 atoms, 36 k-points): from 11 s (bands at 48 k-points) to 30 s (bands at 320 k-points) on 16 vCPUs (AMD EPYC), summing to 2.1 min.", "r²SCAN single point with band energies (18 atoms, 36 k-points, bands at 1 k-point): 12 s on 4 vCPUs (AMD EPYC).", "BoltzTraP2, band interpolation and Boltzmann transport (18 atoms, 4 bands, 450 irreducible k-points): 7 s on 4 vCPUs (AMD EPYC).", "Together these used 35 vCPU-minutes."]}}